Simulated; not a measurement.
{"property": "how strain changes a point defect's energies", "host": "bixbyite In2O3", "formula": "In2O3", "defect": "C on a site of O paired with Ge on a site of In", "symbol": "C_O–Ge_In", "method": "Plane-wave PAW DFT, in a supercell of 160 sites with one k-point away from Γ, Gaussian smearing of 0.01 eV and no symmetry, at 0 K and without vibrations, dispersion or spin–orbit coupling. Each charge starts from its own lowest site, structure and spin, which a search of many sites, rebonded shapes and random moves had found in r²SCAN and HSE06, without strain and with an older build. HSE06 relaxed the atoms to 0.005 eV/Å without strain, and to 0.01 at each strain of the series. DD-r²SCAN and r²SCAN each moved the atoms again, without strain. Each method has its own lattice and elastic constants, and its cutoff's middle is 510 eV in HSE06, 570 eV in DD-r²SCAN and 570 eV in r²SCAN. DD-r²SCAN is a dielectric-dependent global hybrid on r²SCAN, whose 23.2% of exact exchange is the inverse of r²SCAN's optical permittivity. Each relaxed cell was searched for lower electronic states. A strained one starts from the unstrained structure and magnetic order, so another form may come lower under strain. Dipoles come from the stress less the perfect supercell's, averaged over the defect's own symmetry. Charged formation energies have Kumagai and Oba's correction, with r²SCAN's static permittivity and its slope in the strain. Their dipoles take the band edge's own slope, in place of the program's estimated offset.", "known_error": "Against measurements, and as a share of their mean size, HSE06 missed the volumes of 12 dopants in Si, Ge, GaAs and diamond by 20% on average, the pressure shifts of 16 levels in Si, Ge, GaAs and InP by 19%, and the traceless dipoles of 6 defects in Si and diamond by 26%, with every clear sign right. Most of those levels' shifts are largely the band's own. No other host was checked, and so no oxide or nitride.", "definitions": "Strain and stress are positive in tension. The conventional cell's a lies along x and its b in the plane of x and y, and tensors are listed as xx, yy, zz, yz, xz and xy. The elastic dipole is minus the formation energy's slope in the strain, with the atoms' chemical potentials fixed. The relaxation volume is that energy's slope in the pressure, where 1 Å³ is 6.24 meV/GPa. It's the crystal's change of volume at a fixed number of sites. An atom's listed neighbours are only its nearest, and may leave out bonds that are over about a tenth longer. A charged defect's values depend on where its electrons go, and have the Fermi level tied to the valence band's top unless they name the conduction band. Where a strain splits either edge, dipoles and slopes take its mean, while the series takes the highest valence state and the lowest conduction one. Under biaxial strain the crystal is a film on the named plane with a free face, and under uniaxial stress a bar along the named direction with free sides, both by linear elasticity. Slopes are for the printed orientation under each equivalent plane or direction. The series takes at each sign the one that lowers the energy most, as if the defect could turn. The values hold only for the printed form and its copies under the host's symmetry. Any form on an unlike site or along an unlike bond wasn't strained, though it can lie close in energy and have slopes of the other sign.", "notes": ["By the search it can also take the charge +5 and +7, at which it wasn't strained.", "In HSE06 the correction for the charge's images gives +3 Å³ of the relaxation volume of the charge +3, which is less sure for that."], "host_crystal": {"space_group": "Ia-3", "a_b_c_Å": {"HSE06": [10.139, 10.139, 10.139], "DD-r²SCAN": [10.079, 10.079, 10.079], "r²SCAN": [10.157, 10.157, 10.157]}, "volume_per_atom_Å3": {"HSE06": 13.03, "DD-r²SCAN": 12.8, "r²SCAN": 13.1}, "bulk_modulus_GPa": {"HSE06": 171, "DD-r²SCAN": 186, "r²SCAN": 169}, "elastic_constants_in_HSE06_GPa": {"C11": 260, "C12": 127, "C44": 67}, "band_gap_eV": {"HSE06": 2.64, "DD-r²SCAN": 3.67, "r²SCAN": 1.67}, "gap_under_pressure_meV_per_GPa": {"HSE06": 37.1, "DD-r²SCAN": 35.6, "r²SCAN": 33.7}, "dipole_to_add_per_unit_charge_for_the_conduction_band_in_HSE06_eV": [6.3, 6.3, 6.3, 0.0, 0.0, 0.0]}, "states": [{"charge": 3, "net_spin_μB": 0, "structure_in_HSE06": {"point_group_within_0.1_Å": "1", "in_words": "One C lies between the sites, with 2 O at 1.27 to 1.28 Å and 1 Ge at 1.96 Å. One Ge has 2 O at 1.87 to 1.90 Å and 1 C at 1.96 Å, and lies 0.93 Å from a site of In, which in the perfect crystal has 6 neighbours at a mean 2.19 Å. A site of O, which in the perfect crystal has 4 neighbours at a mean 2.18 Å, is empty, with 1 Ge at 1.70 Å and 3 In at 2.25 to 2.38 Å from its middle. The host's other largest moves are O by 0.46 Å and In by 0.32 Å.", "nearest_atoms_Å": ["C 0.12 1.11 -1.09", "Ge 0.64 -0.36 0.10", "O -1.05 1.54 -1.31", "O 1.10 1.68 -1.68", "O 1.87 -1.04 -1.13", "O 1.59 1.03 0.98", "In 0.09 -2.35 2.32", "In -2.29 0.29 2.40", "In -2.27 -2.06 -0.32", "In -0.11 2.96 -2.96"]}, "Bader_charges_and_volumes_in_HSE06": "C +1.31 e and 6.0 Å³; Ge +1.26 e and 16.3 Å³; the perfect host's In +1.97 e and 12.1 Å³; the perfect host's O -1.32 e and 13.6 Å³", "elastic_dipole_eV": {"HSE06": [10.4, 13.1, 9.9, 1.3, 8.3, -4.1], "DD-r²SCAN": [9.9, 13.0, 9.8, 1.0, 8.8, -4.2], "r²SCAN": [10.1, 12.9, 9.8, 0.9, 8.2, -3.9]}, "relaxation_volume_Å3": {"HSE06": 10.4, "DD-r²SCAN": 9.4, "r²SCAN": 10.4}, "relaxation_volume_with_the_Fermi_level_at_the_conduction_band_Å3": {"HSE06": 28.3, "DD-r²SCAN": 26.5, "r²SCAN": 26.6}, "slopes_of_the_formation_energy": {"meV_per_%_of_biaxial_strain": {"(0 0 1)": {"HSE06": -139, "DD-r²SCAN": -131, "r²SCAN": -132}, "(0 1 0)": {"HSE06": -74, "DD-r²SCAN": -65, "r²SCAN": -70}, "(1 0 0)": {"HSE06": -129, "DD-r²SCAN": -128, "r²SCAN": -127}}, "meV_per_%_of_strain_under_uniaxial_stress": {"[1 1 0]": {"HSE06": 8, "DD-r²SCAN": 10, "r²SCAN": 6}, "[1 -1 0]": {"HSE06": -102, "DD-r²SCAN": -100, "r²SCAN": -96}, "[1 0 -1]": {"HSE06": 85, "DD-r²SCAN": 94, "r²SCAN": 85}, "[1 0 1]": {"HSE06": -135, "DD-r²SCAN": -138, "r²SCAN": -132}, "[0 1 -1]": {"HSE06": -26, "DD-r²SCAN": -30, "r²SCAN": -31}, "[0 1 1]": {"HSE06": -60, "DD-r²SCAN": -57, "r²SCAN": -55}}}}], "agreement_of_the_methods": "Each of the defect's volumes and slopes has 3 methods. Of the 11 that aren't close to zero, they agree on every sign, and their range is a median 9% of the largest size.", "series_in_HSE06": {"hydrostatic_pressure": {"volume_change_%": [-1.5, 0.0, 1.5], "pressure_GPa": [2.66, 0.0, -2.47], "band_gap_eV": [2.734, 2.637, 2.543], "charge_+3": {"change_in_formation_energy_meV": [158, 0, -171], "the_same_at_the_conduction_band_meV": [448, 0, -455], "mean_distance_from_C_to_its_2_nearest_O_Å": [1.275, 1.275, 1.276], "mean_distance_from_Ge_to_its_2_nearest_O_Å": [1.883, 1.885, 1.887]}}, "biaxial_strain_on_(0 0 1)_unless_another_is_named": {"strain_%": [-2.0, -1.0, 0.0, 1.0, 2.0], "stress_GPa": [-5.54, -2.7, 0.0, 2.56, 4.99], "volume_change_per_unit_strain": 1.02, "band_gap_eV": [2.72, 2.685, 2.637, 2.558, 2.467], "rise_of_the_valence_top_beyond_its_mean_slope_meV": [38, 15, 0, 13, 33], "charge_+3": {"plane": ["(0 1 0)", "(0 1 0)", null, "(0 0 1)", "(0 0 1)"], "change_in_formation_energy_meV": [200, 105, 0, -114, -234], "the_same_at_the_conduction_band_meV": [448, 247, 0, -352, -746], "mean_distance_from_C_to_its_2_nearest_O_Å": [1.276, 1.276, 1.275, 1.275, 1.275], "mean_distance_from_Ge_to_its_2_nearest_O_Å": [1.892, 1.888, 1.885, 1.885, 1.885]}}, "uniaxial_stress_along_[1 1 0]_unless_another_is_named": {"strain_%": [-1.0, 0.0, 1.0], "stress_GPa": [-1.81, 0.0, 1.74], "volume_change_per_unit_strain": 0.35, "band_gap_eV": [2.654, 2.637, 2.612], "rise_of_the_valence_top_beyond_its_mean_slope_meV": [5, 0, 3], "charge_+3": {"direction": ["[1 0 -1]", null, "[1 0 1]"], "change_in_formation_energy_meV": [-73, 0, -126], "the_same_at_the_conduction_band_meV": [-24, 0, -203], "mean_distance_from_C_to_its_2_nearest_O_Å": [1.275, 1.275, 1.275], "mean_distance_from_Ge_to_its_2_nearest_O_Å": [1.881, 1.885, 1.88]}}}, "run_times": ["HSE06 relaxation and search for lower states of the perfect supercell, in the DFT code (160 atoms): 33 s on one H200.", "HSE06 relaxation and search for lower states, in the DFT code (160 atoms): 35 s on one H100.", "HSE06 relaxations and searches for lower states under strain of the perfect supercell, in the DFT code (160 atoms): 53 s on one H100.", "HSE06 relaxations and searches for lower states under strain of the perfect supercell, in the DFT code, 4 runs (160 atoms): 63 to 116 s each on one H200.", "HSE06 relaxations and searches for lower states under strain, in the DFT code (160 atoms): 238 s on one H100.", "DD-r²SCAN relaxation and search for lower states of the perfect supercell, in the DFT code (160 atoms): 50 s on one H100.", "DD-r²SCAN relaxation and search for lower states, in the DFT code (160 atoms): 63 s on one H100.", "r²SCAN relaxation and search for lower states of the perfect supercell, in the DFT code (160 atoms): 91 s on 16 vCPUs (AMD EPYC).", "r²SCAN relaxation and search for lower states, in the DFT code (160 atoms): 306 s on 16 vCPUs (Intel Xeon)."]}